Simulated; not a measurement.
{"formula": "ZnSc2(SeO3)4", "space_group": "Pc", "property": "band gap", "method": {"name": "HSE06, without phonons or spin–orbit coupling, but for the values that name the coupling", "program": "dft", "known_error": "In our tests on crystals other than halides to which it gave 4 to 6 eV, HSE06 missed 14 measured band gaps by 0.4 eV on average, nearly always too narrow, and 28 edges of absorption by as much, either way."}, "notes": ["HSE06's band edges were sought on its k-mesh, at points where the ground state's bands lie at or near their edges, and where its own levels pointed to a narrower gap. So a place that symmetry doesn't fix is usually taken from those bands, and is only rough.", "Coordinates of k are in the reciprocal axes of the conventional cell."], "values": {"band_gap_eV": 5.67, "gap_type": "indirect, but nearly direct", "valence_top_at": "near k = (0.08, 0, −0.33)", "conduction_bottom_at": "near k = (0, 0.5, 0.33)", "least_direct_gap_eV": 5.69, "least_direct_gap_at": "near k = (0.01, 0.39, 0.35)", "band_gap_with_spin_orbit_eV": 5.65}, "structure": {"cell": {"a": 8.426, "b": 8.253, "c": 8.334, "beta": 93.22}, "sites": [["Zn", "2a", 0.0007, 0.1003, 0.002], ["Sc", "2a", 0.1553, 0.2647, 0.4084], ["Sc", "2a", 0.6503, 0.2318, 0.9068], ["Se", "2a", 0.333, 0.0628, 0.1166], ["Se", "2a", 0.4802, 0.4457, 0.5841], ["Se", "2a", 0.7532, 0.177, 0.3171], ["Se", "2a", 0.9581, 0.3957, 0.7093], ["O", "2a", 0.0243, 0.4612, 0.3414], ["O", "2a", 0.128, 0.3111, 0.6525], ["O", "2a", 0.1736, 0.1847, 0.166], ["O", "2a", 0.2198, 0.0187, 0.4589], ["O", "2a", 0.3821, 0.3435, 0.4299], ["O", "2a", 0.444, 0.1978, 0.0252], ["O", "2a", 0.5802, 0.289, 0.6758], ["O", "2a", 0.629, 0.4671, 0.9847], ["O", "2a", 0.6419, 0.0136, 0.3429], ["O", "2a", 0.8028, 0.1578, 0.1191], ["O", "2a", 0.8955, 0.2502, 0.842], ["O", "2a", 0.9319, 0.1222, 0.4137]], "relaxed_in": "r²SCAN", "starting_structure": "a guess, made by putting other elements into another crystal's structure, and relaxing or resizing it with learned potentials"}, "ground_state": {"method": "r²SCAN", "program": "dft", "energy_above_hull_meV_per_atom": 0, "band_gap_eV": 4.56, "magnetic_order": "none"}, "notes_on_the_results": {"notes": ["The gap with spin–orbit coupling is HSE06's, less the 0.02 eV that the coupling takes from the gap in r²SCAN on this structure."]}, "run_times": {"this_property": ["HSE06 single point with band energies (38 atoms, 12 k-points, bands at 10 k-points): 1.7 min on 16 vCPUs (AMD EPYC).", "r²SCAN+SOC single point with band energies (38 atoms, 3×3×3 k-mesh, with a search for the band edges over many further k-points): 3.6 min on 16 vCPUs (AMD EPYC).", "Together these used 85 vCPU-minutes.", "Of these, the runs added for a study of the band edges with spin–orbit coupling (methods run: r²SCAN+SOC) used 58 vCPU-minutes.", "A calculation may also rest on runs that weren't added for it."]}}